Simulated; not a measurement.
{"series": "Adsorption of In(NMe2)3 on hydroxylated crystalline oxides", "what_changes": "the oxide", "about": "These values are gathered from the members' own records, and the series may have further members that aren't given here. A pair of members is compared in the methods that have both. The methods disagree on it if two put it in opposite orders, each by more than any stated margin, and it's otherwise too close to tell if one is within that margin. Signs are counted likewise. A percentage is null where the mean size is within the margin. Agreement between methods doesn't show that they're right.", "quantities": [{"quantity": "adsorption energy, in eV", "methods_and_checks": ["Plane-wave PAW DFT, with one adsorbate in a periodic slab's cell. A learned potential proposed the poses, r²SCAN+rVV10 relaxed the best, and the other functionals took its lowest structure, which they relaxed again on metals and left as it was elsewhere, so another form may be lower in them. Each value is for the lowest structure found in which the adsorbate stays whole, counted from the clean slab and the free adsorbate, and is negative for binding. A member that reacted in every start, or in effect in its lowest structure, is missing. Reactions weren't searched for and no barrier was calculated, so a member with no remark on a lower product may be only metastable too. Members can also differ in their cell, as each one's coverage shows, and unlike surfaces in their slab's thickness and in how fully they're ended."], "members": [{"member": "hydroxylated α-Al₂O₃(0001), with 15.3 bridging OH per nm²", "note": "0.7 per nm²; In bonded to the surface's O at 2.20 Å, hydrogen-bonded; counted from the monomer, though its vapour can be largely dimers; its class is unchecked against measurements", "r²SCAN+rVV10": -2.33, "rev-vdW-DF2": -2.11, "RPBE-D3": -2.22, "HSE06-D3": -2.48, "ωB97M-V": -2.29}, {"member": "hydroxylated wurtzite ZnO(0001), with 5.6 bridging OH per nm²", "note": "0.9 per nm²; In bonded to the surface's O at 2.06 Å, with 5 Zn–O bonds of the slab opened; counted from the monomer, though its vapour can be largely dimers; its class is unchecked against measurements", "r²SCAN+rVV10": -3.88, "rev-vdW-DF2": -3.22, "RPBE-D3": -3.61, "HSE06-D3": -3.88, "ωB97M-V": -3.87}, {"member": "hydroxylated β-Ga₂O₃(010), with 5.8 terminal OH and 5.8 bridging OH per nm²", "note": "0.7 per nm²; In bonded to the surface's O at 2.17 Å, with 1 Ga–O bond of the slab opened; counted from a metastable form of the clean slab; counted from the monomer, though its vapour can be largely dimers; the search also met a lower product of a reaction, at -3.71 eV in r²SCAN+rVV10; its class is unchecked against measurements", "r²SCAN+rVV10": -2.71, "rev-vdW-DF2": -2.13, "RPBE-D3": -1.98, "HSE06-D3": -2.45, "ωB97M-V": -2.64}, {"member": "hydroxylated bixbyite In₂O₃(111), with 3.4 bridging OH per nm²", "note": "0.6 per nm²; In bonded to the surface's O at 2.21 Å, hydrogen-bonded, with 1 In–O bond of the slab opened; counted from the monomer, though its vapour can be largely dimers; the search also met a lower product of a reaction, at -3.37 eV in r²SCAN+rVV10; its class is unchecked against measurements", "r²SCAN+rVV10": -3.32, "rev-vdW-DF2": -2.63, "RPBE-D3": -2.41, "HSE06-D3": -3.15, "ωB97M-V": -3.22}], "agreement": {"margin": 0.05, "all methods": {"on_each_member's_sign": {"agree": 4, "disagree": 0}, "on_each_pair's_order": {"agree": 5, "disagree": 1}}, "rev-vdW-DF2 against r²SCAN+rVV10": {"on_each_member's_sign": {"agree": 4, "disagree": 0}, "on_each_pair's_order": {"agree": 5, "disagree": 0, "too_close_to_tell": 1}, "mean_difference": 0.537, "mean_absolute_difference_as_percent_of_the_mean_size": 17.6, "mean_absolute_difference_in_changes_between_members_as_percent_of_their_mean_size": 28.3}, "RPBE-D3 against r²SCAN+rVV10": {"on_each_member's_sign": {"agree": 4, "disagree": 0}, "on_each_pair's_order": {"agree": 5, "disagree": 1}, "mean_difference": 0.505, "mean_absolute_difference_as_percent_of_the_mean_size": 16.5, "mean_absolute_difference_in_changes_between_members_as_percent_of_their_mean_size": 54.4}, "HSE06-D3 against r²SCAN+rVV10": {"on_each_member's_sign": {"agree": 4, "disagree": 0}, "on_each_pair's_order": {"agree": 5, "disagree": 0, "too_close_to_tell": 1}, "mean_difference": 0.07, "mean_absolute_difference_as_percent_of_the_mean_size": 4.7, "mean_absolute_difference_in_changes_between_members_as_percent_of_their_mean_size": 26.6}, "ωB97M-V against r²SCAN+rVV10": {"on_each_member's_sign": {"agree": 4, "disagree": 0}, "on_each_pair's_order": {"agree": 6, "disagree": 0}, "mean_difference": 0.055, "mean_absolute_difference_as_percent_of_the_mean_size": 1.8, "mean_absolute_difference_in_changes_between_members_as_percent_of_their_mean_size": 5.7}}}]}